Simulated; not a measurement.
{"material": "F-43m AlAs(110) on Fd-3m Si(110)", "family": "junctions of semiconductors and insulators", "design": {"substrate": "Si", "film": "AlAs", "fit": 1}, "method": "One abrupt interface between two stoichiometric slabs in vacuum, at 0 K, with the film strained to the substrate. Indices are on the axes of each space group's standard setting. Each crystal was relaxed beforehand in r²SCAN+rVV10 in VASP. The learned potential PET-MAD ranked its faces and endings, and with D3 chose the arrangement, and but for magnetic metals and some other magnets set the film's thinning and inner displacements and each slab's far face, which DFT holds as they are. r²SCAN+rVV10 in our DFT code (PAW, 480 eV, dipole correction) relaxed up to 6 Å on each side of the interface, and the same atoms of each slab alone, for up to three pairs of endings. The values are those of the pair with the highest work of separation less the cost of its two cuts, which is the potential's less what the bare slabs gain in DFT. Band edges are those of the unstrained bulk crystals in HSE06, plus any spin–orbit shift from r²SCAN in VASP, lined up by the atoms' potentials in each slab's middle, and followed to the interface along any field there.", "check_against_measurements": {"summary": "The valence offsets were compared with published measurements on 103 pairs, whatever face was measured, and the conduction offsets on 40, many of them derived from measured gaps. They were 0.91 and 0.93 eV off (root mean square). Half of the valence offsets were within 0.38 eV, but 19 missed by over 1 eV, and the worst by 3.9 eV. Sorted afterwards, those with a face that is said to be made neutral by a partly filled plane, or with a warning of a field, did no better than predicting no change, and those with a gap of over 6 eV were about 1.2 eV off. The work and the dipole are unchecked. About a fifth of the library was added after this comparison: most of its magnets, ordered alloys and semimetals, every crystal of over 24 atoms, and those with Pr, Nd or a noble gas.", "properties": {"valence offset": {"bar": "missed, with a mean error in a change of 0.92 eV, against a bar of 0.35 and 1.76 for predicting no change", "least_change_taken_as_resolved": "0.95 eV"}, "conduction offset": {"bar": "missed, with a mean error in a change of 0.70 eV, against a bar of 0.35 and 1.42 for predicting no change", "least_change_taken_as_resolved": "0.95 eV"}}}, "known_limit": "Our DFT code often warns that a k-mesh, which is shifted off Γ, lacks the crystal's symmetry. For 107 bulk crystals with that warning, the HSE06 gaps were within 0.1 eV of VASP's. Its effect on the slabs is untested.", "warnings": ["Nothing tests how far the two crystals would react in time, or whether this interface could be grown. Other faces, endings or oxygen contents can give very different values."], "caution": "Some of these results are doubtful; see the notes after them.", "substrate": {"formula": "Si", "space_group": "Fd-3m", "lattice_lengths_A": [5.431, 5.431, 5.431], "face": "(110)", "cells_in_the_ending": 1, "outer_planes_before_relaxing": "Si₂, Si₂ at 1.9 Å", "hse06_gap_eV": 1.12, "r2scan_rvv10_gap_without_spin_orbit_coupling_eV": 0.72, "spin_orbit_coupling_included": false, "bare_ionisation_energy_eV": 5.53, "bare_electron_affinity_eV": 4.41}, "film": {"formula": "AlAs", "space_group": "F-43m", "lattice_lengths_A": [5.667, 5.667, 5.667], "face": "(110)", "cells_in_the_ending": 1, "outer_planes_before_relaxing": "AlAs, AlAs at 2.0 Å", "on_the_relaxed_bare_face": "each element's outermost atom lies at a depth of 0.0 Å for As and 0.7 Å for Al", "note": "The lattice lengths are the unstrained crystal's, and the bare levels the strained film's.", "hse06_gap_eV": 1.98, "r2scan_rvv10_gap_without_spin_orbit_coupling_eV": 1.76, "spin_orbit_coupling_included": true, "bare_ionisation_energy_eV": 5.56, "bare_electron_affinity_eV": 3.58}, "fit": "2 cells of AlAs(110) on 2 of Si(110), with [1-12] along [1-1-2], in 41.7 Å² and 88 atoms; the film is strained by −4.2% and −4.2% in the plane and +2.8% along its normal", "values": {"valence_offset_eV": -0.55, "conduction_offset_eV": 0.31, "work_of_separation_J_per_m2": 2.56, "shortest_distance_across_A": 2.37, "interface_dipole_eV": -0.52, "alignment": "straddling (type I), with the lower conduction edge in Si and the higher valence edge in Si"}, "standard_errors": {}, "definitions": {"valence_offset_eV": "The film's valence edge less the substrate's.", "conduction_offset_eV": "The film's conduction edge less the substrate's.", "work_of_separation_J_per_m2": "The energy to part the interface into two relaxed slabs, with the film still strained.", "shortest_distance_across_A": "The shortest distance between an atom of the substrate and one of the film.", "interface_dipole_eV": "How far joining raises the film's levels against the substrate's, from where a common vacuum level puts them."}, "search": ["the learned potential PET-MAD, with D3's dispersion, relaxed 32 placings, and has a work of separation of 2.61 J/m² for this one", "Si ends, before relaxing and in one cell of its face, in Si₂, Si₂ at 1.9 Å", "AlAs ends, before relaxing and in one cell of its face, in AlAs, AlAs at 2.0 Å", "the far face of Si, away from the interface, is capped with hydrogen, which the count of atoms includes"], "other_endings": [], "bonding": "shortest distance across 2.37 Å (As–Si, the film's atom first); contacts within 1.17 times their covalent radii and 0.7 Å of both atoms' shortest: As–Si 4.8 per nm² at 2.37 Å, Al–Si 4.8 per nm² at 2.43 Å", "structure": {"cell_A": [[3.84, 5.431, 0.0], [-3.84, 5.431, 0.0], [0.0, 0.0, 56.0]], "symbols": "Si Si Si Si Si Si Si Si Si Si Si Si Si Si Si Si Si Si Si Si Si Si Si Si H H Si Si Si Si Si Si Si Si Si Si Si Si Si Si Si Si Si Si Si Si Si Si Si Si H H Al As Al As Al As Al As Al As Al As Al As Al As Al As Al As Al As Al As Al As Al As Al As Al As Al As Al As", "substrate_atoms": 52, "positions_from_the_learned_potential_A": [[0.01, 1.35, 8.72], [-1.91, 5.45, 8.71], [1.93, 4.08, 10.61], [0.01, 2.72, 10.62], [0.0, 1.36, 12.53], [-1.92, 5.44, 12.53], [1.92, 4.07, 14.44], [-0.0, 2.72, 14.44], [-0.0, 1.36, 16.36], [-1.92, 5.43, 16.36], [1.92, 4.07, 18.28], [-0.0, 2.72, 18.28], [0.0, 1.36, 20.2], [-1.92, 5.43, 20.2], [1.92, 4.07, 22.12], [0.0, 2.72, 22.12], [0.0, 1.36, 24.04], [-1.92, 5.43, 24.04], [1.92, 4.07, 25.97], [-0.0, 2.72, 25.95], [-0.01, 1.35, 27.86], [-1.93, 5.43, 27.89], [1.91, 4.0, 29.75], [-0.01, 2.67, 29.79], [0.01, 2.22, 7.5], [-1.91, 4.58, 7.5], [0.01, 6.79, 8.72], [1.93, 5.45, 8.71], [-1.91, 4.08, 10.61], [0.01, 8.15, 10.62], [0.0, 6.79, 12.53], [1.92, 5.44, 12.53], [-1.92, 4.07, 14.44], [-0.0, 8.15, 14.44], [0.0, 6.79, 16.36], [1.92, 5.43, 16.36], [-1.92, 4.07, 18.28], [-0.0, 8.15, 18.28], [0.0, 6.79, 20.2], [1.92, 5.43, 20.2], [-1.92, 4.07, 22.12], [0.0, 8.15, 22.12], [0.0, 6.79, 24.04], [1.92, 5.43, 24.04], [-1.92, 4.07, 25.96], [-0.0, 8.15, 25.95], [-0.01, 6.79, 27.86], [1.91, 5.44, 27.89], [-1.93, 4.0, 29.75], [-0.01, 8.1, 29.8], [0.01, 7.65, 7.5], [1.93, 4.58, 7.5], [-0.01, 0.71, 47.77], [-1.93, 4.95, 48.5], [-1.93, 3.89, 46.29], [-0.01, 2.45, 46.13], [-0.01, 1.14, 44.09], [-1.93, 5.14, 44.15], [-1.93, 3.87, 42.07], [-0.01, 2.45, 42.06], [-0.01, 1.16, 40.01], [-1.93, 5.17, 40.01], [-1.93, 3.87, 37.95], [-0.01, 2.45, 37.95], [-0.01, 1.16, 35.91], [-1.93, 5.17, 35.88], [-1.93, 3.87, 33.83], [-0.01, 2.45, 33.86], [-0.01, 1.24, 31.76], [-1.93, 5.22, 31.79], [-0.01, 6.14, 47.77], [1.91, 4.95, 48.5], [1.91, 3.89, 46.29], [-0.01, 7.88, 46.13], [-0.01, 6.57, 44.09], [1.91, 5.14, 44.15], [1.91, 3.87, 42.07], [-0.01, 7.88, 42.06], [-0.01, 6.59, 40.01], [1.91, 5.17, 40.01], [1.91, 3.87, 37.95], [-0.01, 7.88, 37.95], [-0.01, 6.59, 35.91], [1.91, 5.17, 35.88], [1.91, 3.87, 33.83], [-0.01, 7.88, 33.86], [-0.01, 6.67, 31.76], [1.91, 5.22, 31.78]], "relaxed_positions_A": [[0.01, 1.35, 8.72], [-1.91, 5.45, 8.71], [1.93, 4.08, 10.61], [0.01, 2.72, 10.62], [0.0, 1.36, 12.53], [-1.92, 5.44, 12.53], [1.92, 4.07, 14.44], [0.0, 2.72, 14.44], [0.0, 1.36, 16.36], [-1.92, 5.43, 16.36], [1.92, 4.07, 18.28], [0.0, 2.72, 18.28], [0.0, 1.36, 20.2], [-1.92, 5.43, 20.2], [1.92, 4.07, 22.12], [0.0, 2.72, 22.12], [0.0, 1.36, 24.04], [-1.92, 5.43, 24.04], [1.92, 4.07, 25.97], [-0.0, 2.72, 25.95], [-0.01, 1.35, 27.86], [-1.93, 5.43, 27.89], [1.91, 4.0, 29.75], [-0.01, 2.67, 29.79], [0.01, 2.22, 7.5], [-1.91, 4.58, 7.5], [0.01, 6.79, 8.72], [1.93, 5.45, 8.71], [-1.91, 4.08, 10.61], [0.01, 8.15, 10.62], [0.0, 6.79, 12.53], [1.92, 5.44, 12.53], [-1.92, 4.07, 14.44], [0.0, 8.15, 14.44], [0.0, 6.79, 16.36], [1.92, 5.43, 16.36], [-1.92, 4.07, 18.28], [0.0, 8.15, 18.28], [0.0, 6.79, 20.2], [1.92, 5.43, 20.2], [-1.92, 4.07, 22.12], [0.0, 8.15, 22.12], [0.0, 6.79, 24.04], [1.92, 5.43, 24.04], [-1.92, 4.07, 25.96], [-0.0, 8.15, 25.95], [-0.01, 6.79, 27.86], [1.91, 5.44, 27.89], [-1.93, 4.0, 29.75], [-0.01, 8.1, 29.8], [0.01, 7.65, 7.5], [1.93, 4.58, 7.5], [-0.01, 0.71, 47.77], [-1.93, 4.95, 48.5], [-1.93, 3.89, 46.29], [-0.01, 2.45, 46.13], [-0.01, 1.14, 44.09], [-1.93, 5.14, 44.15], [-1.93, 3.87, 42.07], [-0.01, 2.45, 42.06], [-0.01, 1.16, 40.01], [-1.93, 5.17, 40.01], [-1.93, 3.87, 37.95], [-0.01, 2.45, 37.95], [-0.01, 1.16, 35.91], [-1.93, 5.17, 35.88], [-1.93, 3.87, 33.83], [-0.01, 2.45, 33.86], [-0.01, 1.24, 31.76], [-1.93, 5.22, 31.79], [-0.01, 6.14, 47.77], [1.91, 4.95, 48.5], [1.91, 3.89, 46.29], [-0.01, 7.88, 46.13], [-0.01, 6.57, 44.09], [1.91, 5.14, 44.15], [1.91, 3.87, 42.07], [-0.01, 7.88, 42.06], [-0.01, 6.59, 40.01], [1.91, 5.17, 40.01], [1.91, 3.87, 37.95], [-0.01, 7.88, 37.95], [-0.01, 6.59, 35.91], [1.91, 5.17, 35.88], [1.91, 3.87, 33.83], [-0.01, 7.88, 33.86], [-0.01, 6.67, 31.76], [1.91, 5.22, 31.78]], "largest_force_eV_per_A": 0.075}, "notes_on_the_results": {"warnings": ["Alone, the slab of Si has states deep in its gap, as a face that isn't fully reconstructed does. Its bare levels, the dipole and the work may therefore be far from a real surface's, and so may the line-up where the crystals hardly bond."]}, "run_times": ["structure search with the learned potential PET-MAD and D3 (88 atoms): 144 s on 16 vCPUs (AMD EPYC).", "r²SCAN+rVV10 potentials and edges of a bulk crystal in our DFT code, 2 runs (2 atoms): 4 to 5 s each on 16 vCPUs (AMD EPYC, Intel Xeon).", "HSE06 band edges of a bulk crystal in our DFT code, 2 runs (2 atoms): 6 s each on 16 vCPUs (AMD EPYC, Intel Xeon).", "r²SCAN+rVV10 relaxation of a slab in our DFT code, 3 runs (36 to 88 atoms): 37 to 77 s each on 16 vCPUs (AMD EPYC).", "r²SCAN+rVV10 single point of a slab in our DFT code, 3 runs (36 to 88 atoms): 15 to 140 s each on 16 vCPUs (AMD EPYC, Intel Xeon)."]}